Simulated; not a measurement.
{"material": "Pmc2₁ ScAlN₂(010) [wurtzite (10-10)] on I-42d SiO₂(001)", "family": "junctions of semiconductors and insulators", "design": {"substrate": "SiO2 I-42d", "film": "ScAlN2", "fit": 1}, "method": "One abrupt interface between two stoichiometric slabs in vacuum, at 0 K, with the film strained to the substrate. Indices are on the axes of each space group's standard setting. Each crystal was relaxed beforehand in r²SCAN+rVV10 in VASP. The learned potential PET-MAD ranked its faces and endings, and with D3 chose the arrangement, and but for magnetic metals and some other magnets set the film's thinning and inner displacements and each slab's far face, which DFT holds as they are. r²SCAN+rVV10 in our DFT code (PAW, 480 eV, dipole correction) relaxed up to 6 Å on each side of the interface, and the same atoms of each slab alone, for up to three pairs of endings. The values are those of the pair with the highest work of separation less the cost of its two cuts, which is the potential's less what the bare slabs gain in DFT. Band edges are those of the unstrained bulk crystals in HSE06, plus any spin–orbit shift from r²SCAN in VASP, lined up by the atoms' potentials in each slab's middle, and followed to the interface along any field there.", "check_against_measurements": {"summary": "The valence offsets were compared with published measurements on 103 pairs, whatever face was measured, and the conduction offsets on 40, many of them derived from measured gaps. They were 0.91 and 0.93 eV off (root mean square). Half of the valence offsets were within 0.38 eV, but 19 missed by over 1 eV, and the worst by 3.9 eV. Sorted afterwards, those with a face that is said to be made neutral by a partly filled plane, or with a warning of a field, did no better than predicting no change, and those with a gap of over 6 eV were about 1.2 eV off. The work and the dipole are unchecked. About a fifth of the library was added after this comparison: most of its magnets, ordered alloys and semimetals, every crystal of over 24 atoms, and those with Pr, Nd or a noble gas.", "properties": {"valence offset": {"bar": "missed, with a mean error in a change of 0.92 eV, against a bar of 0.35 and 1.76 for predicting no change", "least_change_taken_as_resolved": "0.95 eV"}, "conduction offset": {"bar": "missed, with a mean error in a change of 0.70 eV, against a bar of 0.35 and 1.42 for predicting no change", "least_change_taken_as_resolved": "0.95 eV"}}}, "known_limit": "Our DFT code often warns that a k-mesh, which is shifted off Γ, lacks the crystal's symmetry. For 107 bulk crystals with that warning, the HSE06 gaps were within 0.1 eV of VASP's. Its effect on the slabs is untested.", "warnings": ["Under this face, ScAlN₂'s ordered cell has planes with unlike shares of Sc and Al, where a random alloy's are alike. So its bare levels and the values belong to this ordering and ending, and needn't be the alloy's.", "ScAlN₂ is a small ordered cell, which stands for a crystal whose mixed atoms are usually disordered. Its gap and band edges may differ from a random one's by a few tenths of an eV.", "Nothing tests how far the two crystals would react in time, or whether this interface could be grown. Other faces, endings or oxygen contents can give very different values."], "caution": "Some of these results are doubtful; see the notes after them.", "substrate": {"formula": "SiO2", "space_group": "I-42d", "lattice_lengths_A": [4.886, 4.886, 7.298], "face": "(001)", "cells_in_the_ending": 1, "outer_planes_before_relaxing": "O, Si at 0.9 Å, O₂ at 1.8 Å, Si at 2.7 Å (the cut goes through a plane of O₂, and leaves it partly filled, with O)", "on_the_relaxed_bare_face": "each element's outermost atom lies at a depth of 0.0 Å for O and 1.1 Å for Si", "hse06_gap_eV": 7.83, "r2scan_rvv10_gap_without_spin_orbit_coupling_eV": 6.53, "spin_orbit_coupling_included": false, "bare_ionisation_energy_eV": 9.82, "bare_electron_affinity_eV": 1.99}, "film": {"formula": "ScAlN2", "space_group": "Pmc2_1", "lattice_lengths_A": [3.322, 5.916, 4.934], "face": "(010)", "cells_in_the_ending": 1, "outer_planes_before_relaxing": "ScN, AlN at 1.0 Å, AlN at 2.8 Å", "on_the_relaxed_bare_face": "each element's outermost atom lies at a depth of 0.0 Å for Sc, 0.0 Å for N and 0.9 Å for Al", "note": "The lattice lengths are the unstrained crystal's, and the bare levels the strained film's.", "hse06_gap_eV": 4.21, "r2scan_rvv10_gap_without_spin_orbit_coupling_eV": 3.37, "spin_orbit_coupling_included": false, "bare_ionisation_energy_eV": 4.48, "bare_electron_affinity_eV": 0.27}, "fit": "3 cells of ScAlN₂(010) on 2 of SiO₂(001), with [001] along [100], in 47.7 Å² and 156 atoms; the film is strained by −1.0% and −1.9% in the plane and +1.5% along its normal", "values": {"valence_offset_eV": 2.08, "conduction_offset_eV": -1.53, "work_of_separation_J_per_m2": 1.9, "shortest_distance_across_A": 1.72, "interface_dipole_eV": -3.26, "alignment": "straddling (type I), with the lower conduction edge in ScAlN₂ and the higher valence edge in ScAlN₂"}, "standard_errors": {}, "definitions": {"valence_offset_eV": "The film's valence edge less the substrate's.", "conduction_offset_eV": "The film's conduction edge less the substrate's.", "work_of_separation_J_per_m2": "The energy to part the interface into two relaxed slabs, with the film still strained.", "shortest_distance_across_A": "The shortest distance between an atom of the substrate and one of the film.", "interface_dipole_eV": "How far joining raises the film's levels against the substrate's, from where a common vacuum level puts them."}, "search": ["the learned potential PET-MAD, with D3's dispersion, relaxed 32 placings, and has a work of separation of 1.93 J/m² for this one", "SiO₂ ends, before relaxing and in one cell of its face, in O, Si at 0.9 Å, O₂ at 1.8 Å, Si at 2.7 Å (the cut goes through a plane of O₂, and leaves it partly filled, with O)", "ScAlN₂ ends, before relaxing and in one cell of its face, in ScN, AlN at 1.0 Å, AlN at 2.8 Å", "ScAlN₂'s indices are on its ordered cell's axes, and its (010) is the (10-10) face of its parent wurtzite"], "other_endings": [], "bonding": "shortest distance across 1.72 Å (N–Si, the film's atom first); contacts within 1.17 times their covalent radii and 0.7 Å of both atoms' shortest: N–Si 4.2 per nm² at 1.72–1.75 Å, Sc–O 10.5 per nm² at 2.13–2.74 Å, Sc–Si 2.1 per nm² at 2.96 Å", "structure": {"cell_A": [[4.886, 0.0, 0.0], [0.0, 9.771, 0.0], [0.0, 0.0, 53.76]], "symbols": "O Si O O Si O O Si O O Si O O Si O O Si O O Si O O Si O O Si O O Si O O Si O O Si O O Si O O Si O O Si O O Si O O Si O O Si O O Si O O Si O Sc N Al N N Al N Sc Sc N Al N N Al N Sc Sc N Al N N Al N Sc Sc N Al N N Al N Sc Sc N Al N N Al N Sc Sc N Al N N Al N Sc Sc N Al N N Al N Sc Sc N Al N N Al N Sc Sc N Al N N Al N Sc Sc N Al N N Al N Sc Sc N Al N N Al N Sc Sc N Al N N Al N Sc", "substrate_atoms": 60, "positions_from_the_learned_potential_A": [[2.18, 3.16, 6.79], [2.69, 4.27, 7.68], [4.2, 4.53, 8.09], [1.79, 0.42, 8.54], [0.33, 0.2, 9.22], [4.63, 1.56, 9.83], [0.55, 4.0, 10.39], [0.06, 2.61, 11.02], [1.2, 1.95, 11.96], [3.63, 2.93, 11.89], [2.44, 2.44, 12.86], [1.92, 3.66, 13.77], [2.97, 1.22, 13.77], [2.44, 4.89, 14.68], [3.66, 4.36, 15.59], [1.22, 0.53, 15.59], [0.0, 0.0, 16.51], [4.36, 1.22, 17.42], [0.53, 3.66, 17.42], [0.0, 2.44, 18.33], [1.23, 1.97, 19.24], [3.69, 2.88, 19.34], [2.39, 2.52, 20.23], [1.94, 3.71, 21.21], [2.65, 1.27, 21.26], [2.27, 5.07, 22.09], [3.59, 4.98, 23.18], [0.51, 0.05, 22.57], [4.45, 8.98, 23.57], [1.36, 4.47, 23.6], [2.18, 8.05, 6.79], [2.69, 9.16, 7.68], [4.2, 9.41, 8.09], [1.79, 5.3, 8.54], [0.33, 5.08, 9.22], [4.63, 6.45, 9.83], [0.55, 8.88, 10.39], [0.06, 7.49, 11.02], [1.2, 6.84, 11.96], [3.63, 7.82, 11.89], [2.44, 7.33, 12.86], [1.92, 8.55, 13.77], [2.97, 6.11, 13.77], [2.44, 9.77, 14.68], [3.66, 9.24, 15.59], [1.22, 5.41, 15.59], [0.0, 4.89, 16.51], [4.36, 6.11, 17.42], [0.53, 8.55, 17.42], [0.0, 7.33, 18.33], [1.23, 6.8, 19.24], [3.65, 7.88, 19.19], [2.52, 7.2, 20.12], [2.14, 8.45, 21.09], [3.1, 5.93, 20.89], [2.03, 9.75, 21.96], [2.92, 9.66, 23.38], [1.13, 6.31, 22.27], [0.07, 5.85, 23.48], [4.11, 7.43, 23.34], [4.6, 2.7, 46.97], [2.55, 2.7, 46.95], [2.14, 4.33, 46.07], [0.22, 4.33, 45.91], [2.66, 4.33, 44.25], [4.53, 4.33, 44.12], [0.03, 2.7, 43.18], [2.18, 2.7, 43.13], [4.63, 2.7, 41.06], [2.47, 2.7, 41.01], [2.09, 4.33, 40.05], [0.21, 4.33, 39.92], [2.66, 4.32, 38.27], [4.53, 4.32, 38.14], [0.03, 2.7, 37.18], [2.18, 2.7, 37.14], [4.63, 2.7, 35.05], [2.47, 2.7, 35.01], [2.09, 4.33, 34.04], [0.21, 4.33, 33.92], [2.66, 4.32, 32.27], [4.53, 4.32, 32.14], [0.03, 2.7, 31.18], [2.18, 2.7, 31.13], [4.62, 2.7, 29.07], [2.47, 2.7, 29.01], [2.1, 4.32, 28.04], [0.22, 4.34, 27.96], [2.68, 4.32, 26.26], [4.58, 4.26, 26.18], [0.09, 2.67, 25.33], [2.03, 2.83, 24.94], [4.6, 5.96, 46.97], [2.55, 5.96, 46.95], [2.14, 7.59, 46.07], [0.22, 7.59, 45.91], [2.66, 7.59, 44.25], [4.53, 7.59, 44.12], [0.03, 5.96, 43.18], [2.18, 5.96, 43.13], [4.63, 5.96, 41.06], [2.47, 5.96, 41.01], [2.09, 7.58, 40.05], [0.21, 7.58, 39.92], [2.66, 7.58, 38.27], [4.53, 7.58, 38.14], [0.03, 5.96, 37.18], [2.18, 5.95, 37.14], [4.63, 5.96, 35.05], [2.47, 5.96, 35.01], [2.09, 7.58, 34.04], [0.21, 7.58, 33.92], [2.66, 7.58, 32.27], [4.53, 7.58, 32.14], [0.03, 5.96, 31.18], [2.18, 5.95, 31.13], [4.63, 5.95, 29.08], [2.48, 5.95, 29.01], [2.1, 7.56, 28.05], [0.23, 7.58, 27.93], [2.65, 7.54, 26.26], [4.53, 7.53, 26.19], [0.13, 5.96, 25.25], [2.42, 5.83, 25.01], [4.6, 9.22, 46.97], [2.55, 9.21, 46.95], [2.14, 1.07, 46.07], [0.22, 1.07, 45.91], [2.66, 1.07, 44.25], [4.53, 1.07, 44.12], [0.03, 9.22, 43.18], [2.18, 9.22, 43.13], [4.63, 9.21, 41.06], [2.47, 9.22, 41.01], [2.09, 1.07, 40.05], [0.21, 1.07, 39.92], [2.66, 1.07, 38.27], [4.53, 1.07, 38.14], [0.03, 9.21, 37.18], [2.18, 9.21, 37.14], [4.63, 9.21, 35.05], [2.47, 9.22, 35.01], [2.09, 1.07, 34.04], [0.21, 1.07, 33.92], [2.66, 1.07, 32.27], [4.53, 1.07, 32.14], [0.03, 9.21, 31.18], [2.18, 9.21, 31.13], [4.62, 9.2, 29.07], [2.47, 9.2, 29.0], [2.07, 1.09, 28.05], [0.19, 1.05, 27.96], [2.61, 1.13, 26.27], [4.49, 1.16, 26.2], [4.88, 9.21, 25.22], [2.14, 9.25, 25.32]], "relaxed_positions_A": [[2.18, 3.16, 6.79], [2.69, 4.27, 7.68], [4.2, 4.53, 8.09], [1.79, 0.42, 8.54], [0.33, 0.2, 9.22], [4.63, 1.56, 9.83], [0.55, 4.0, 10.39], [0.06, 2.61, 11.02], [1.2, 1.95, 11.96], [3.63, 2.93, 11.89], [2.44, 2.44, 12.86], [1.92, 3.66, 13.77], [2.97, 1.22, 13.77], [2.44, 4.89, 14.68], [3.66, 4.36, 15.59], [1.22, 0.53, 15.59], [0.0, 0.0, 16.51], [4.36, 1.22, 17.42], [0.53, 3.66, 17.42], [0.0, 2.44, 18.33], [1.24, 1.99, 19.25], [3.7, 2.87, 19.36], [2.37, 2.58, 20.24], [1.91, 3.85, 21.1], [2.57, 1.39, 21.36], [2.31, 5.1, 22.1], [3.65, 4.93, 23.11], [0.49, 0.02, 22.55], [4.44, 8.93, 23.55], [1.37, 4.42, 23.53], [2.18, 8.05, 6.79], [2.69, 9.16, 7.68], [4.2, 9.41, 8.09], [1.79, 5.3, 8.54], [0.33, 5.08, 9.22], [4.63, 6.45, 9.83], [0.55, 8.88, 10.39], [0.06, 7.49, 11.02], [1.2, 6.84, 11.96], [3.63, 7.82, 11.89], [2.44, 7.33, 12.86], [1.92, 8.55, 13.77], [2.97, 6.11, 13.77], [2.44, 9.77, 14.68], [3.66, 9.24, 15.59], [1.22, 5.41, 15.59], [0.0, 4.89, 16.51], [4.36, 6.11, 17.42], [0.53, 8.55, 17.42], [0.0, 7.33, 18.33], [1.2, 6.82, 19.28], [3.63, 7.89, 19.15], [2.51, 7.26, 20.11], [2.15, 8.57, 21.0], [3.1, 6.02, 20.91], [2.01, 9.79, 21.95], [2.91, 9.62, 23.35], [1.31, 6.42, 22.53], [0.1, 5.81, 23.5], [4.11, 7.38, 23.33], [4.6, 2.68, 46.95], [2.55, 2.68, 46.93], [2.14, 4.31, 46.05], [0.22, 4.31, 45.89], [2.65, 4.31, 44.23], [4.53, 4.31, 44.1], [0.03, 2.68, 43.16], [2.18, 2.68, 43.11], [4.63, 2.68, 41.04], [2.47, 2.68, 40.99], [2.09, 4.3, 40.03], [0.21, 4.31, 39.9], [2.65, 4.3, 38.25], [4.53, 4.3, 38.13], [0.03, 2.68, 37.17], [2.18, 2.68, 37.12], [4.63, 2.68, 35.04], [2.47, 2.68, 34.99], [2.09, 4.3, 34.03], [0.21, 4.31, 33.9], [2.65, 4.3, 32.25], [4.53, 4.3, 32.13], [0.03, 2.68, 31.17], [2.18, 2.68, 31.12], [4.62, 2.67, 29.05], [2.47, 2.68, 28.99], [2.09, 4.3, 28.01], [0.21, 4.31, 27.94], [2.66, 4.31, 26.23], [4.56, 4.23, 26.16], [0.09, 2.65, 25.32], [2.03, 2.81, 24.91], [4.6, 5.94, 46.95], [2.55, 5.93, 46.93], [2.14, 7.56, 46.05], [0.22, 7.56, 45.89], [2.65, 7.57, 44.23], [4.53, 7.57, 44.1], [0.03, 5.94, 43.16], [2.18, 5.94, 43.11], [4.63, 5.93, 41.04], [2.47, 5.94, 40.99], [2.09, 7.56, 40.03], [0.21, 7.56, 39.9], [2.65, 7.56, 38.25], [4.53, 7.56, 38.13], [0.03, 5.94, 37.17], [2.18, 5.93, 37.12], [4.63, 5.93, 35.04], [2.47, 5.94, 34.99], [2.09, 7.56, 34.03], [0.21, 7.56, 33.9], [2.65, 7.56, 32.25], [4.53, 7.56, 32.13], [0.03, 5.94, 31.17], [2.18, 5.93, 31.12], [4.63, 5.93, 29.05], [2.48, 5.92, 29.0], [2.09, 7.53, 28.03], [0.21, 7.55, 27.92], [2.65, 7.51, 26.24], [4.52, 7.5, 26.18], [0.11, 5.91, 25.25], [2.42, 5.84, 24.97], [4.6, 9.19, 46.95], [2.55, 9.19, 46.93], [2.14, 1.05, 46.05], [0.22, 1.05, 45.89], [2.65, 1.05, 44.23], [4.53, 1.05, 44.1], [0.03, 9.2, 43.16], [2.18, 9.19, 43.11], [4.63, 9.19, 41.04], [2.47, 9.19, 40.99], [2.09, 1.05, 40.03], [0.21, 1.05, 39.9], [2.65, 1.05, 38.25], [4.53, 1.05, 38.13], [0.03, 9.19, 37.17], [2.18, 9.19, 37.12], [4.63, 9.19, 35.04], [2.47, 9.19, 34.99], [2.09, 1.05, 34.03], [0.21, 1.05, 33.9], [2.65, 1.05, 32.25], [4.53, 1.05, 32.13], [0.03, 9.19, 31.17], [2.18, 9.19, 31.12], [4.62, 9.18, 29.05], [2.47, 9.18, 28.98], [2.07, 1.06, 28.03], [0.18, 1.02, 27.93], [2.6, 1.09, 26.23], [4.48, 1.14, 26.17], [4.86, 9.17, 25.2], [2.13, 9.21, 25.29]], "largest_force_eV_per_A": 0.045}, "notes_on_the_results": {"warnings": ["SiO₂'s bare levels, and so the dipole, are those of its partly filled plane, and may be far from a real surface's. So may the line-up, where the crystals hardly bond.", "The joined cell has rearranged, moving an atom of O in SiO₂ by 2.2 Å, and another search could end elsewhere.", "Alone, the slab of SiO₂ has rearranged, moving an atom of O by 2.5 Å. Its bare levels are that slab's, and the work is measured against it."]}, "run_times": ["structure search with the learned potential PET-MAD and D3 (156 atoms): 393 s on 16 vCPUs (AMD EPYC).", "r²SCAN+rVV10 potentials and edges of a bulk crystal in our DFT code, 2 runs (6 to 8 atoms): 4 to 6 s each on 16 vCPUs (AMD EPYC).", "HSE06 band edges of a bulk crystal in our DFT code, 2 runs (6 to 8 atoms): 5 to 8 s each on 16 vCPUs (AMD EPYC).", "r²SCAN+rVV10 relaxation of a slab in our DFT code, 3 runs (60 to 156 atoms): 41 to 492 s each on 16 vCPUs (AMD EPYC, Intel Xeon).", "r²SCAN+rVV10 single point of a slab in our DFT code, 3 runs (60 to 156 atoms): 19 to 170 s each on 16 vCPUs (AMD EPYC, Intel Xeon)."]}